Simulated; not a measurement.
{"series": "Core-level shifts of the host's atoms around a guest on a site of Ga next to P on a site of N in wurtzite GaN", "what_changes": "the guest and the charge, and with them at times the shape or the kind of site", "about": "These values are gathered from the members' own records, and the series may have further members that aren't given here. A pair of members is compared in the methods that have both. The methods disagree on it if two put it in opposite orders, each by more than any stated margin, and it's otherwise too close to tell if one is within that margin. Signs are counted likewise. A percentage is null where the mean size is within the margin. Agreement between methods doesn't show that they're right.", "quantities": [{"quantity": "the Ga 2p shift of the defect's own Ga, or else of the one whose bonds it changes most, or if our count of bonds finds none, of the one within 5.5 Å that has the largest initial-state shift, against its own site in the perfect crystal (or, if it's on none, the mean of the sites), in eV", "methods_and_checks": ["Each is a ΔSCF shift in VASP, with a whole core hole, on r²SCAN's structure in a cell of 156 sites, and is positive for a higher binding energy. A small v is a vacancy. This method missed its lab check: r²SCAN's shifts of hosts' atoms were a mean 56% off those measured for the same bonds at surfaces, at interfaces and in films, mostly too large at charged defects and too small at neutral ones, and its shifts of guests were 89% off. That of Si–H in silicon had the wrong sign, and no metal's line was checked."], "members": [{"member": "B_Ga–P_N(0)", "note": "The Ga is on or near a site of its own, 2.2 Å from the nearest part of the defect, and has 3 N at 1.93 to 1.94 Å and 1 P at 2.23 Å.", "r²SCAN": -0.18, "HSE06": -0.19, "PBEsol": -0.16}, {"member": "Be_Ga–P_N(-1)", "note": "The Ga is on or near a site of its own, 2.2 Å from the nearest part of the defect, and has 3 N at 1.94 to 1.95 Å and 1 P at 2.20 Å.", "r²SCAN": -0.63, "HSE06": -0.64, "PBEsol": -0.6}, {"member": "Ca_Ga–P_N(+1)", "note": "The Ga is on or near a site of its own, 2.2 Å from the nearest part of the defect, and has 3 N at 1.86 to 2.09 Å and 1 P at 2.16 Å.", "r²SCAN": 0.94, "HSE06": 1.0, "PBEsol": 0.9}, {"member": "Li_Ga–P_N(-2)", "note": "The Ga is on or near a site of its own, 2.2 Å from the nearest part of the defect, and has 3 N at 1.96 Å and 1 P at 2.19 Å.", "r²SCAN": -1.02, "HSE06": -1.04, "PBEsol": -0.99}], "agreement": {"margin": 0.1, "all methods": {"on_each_member's_sign": {"agree": 4, "disagree": 0}, "on_each_pair's_order": {"agree": 6, "disagree": 0}}, "HSE06 against r²SCAN": {"on_each_member's_sign": {"agree": 4, "disagree": 0}, "on_each_pair's_order": {"agree": 6, "disagree": 0}, "mean_difference": 0.005, "mean_absolute_difference_as_percent_of_the_mean_size": 3.6, "mean_absolute_difference_in_changes_between_members_as_percent_of_their_mean_size": 3.8}, "PBEsol against r²SCAN": {"on_each_member's_sign": {"agree": 4, "disagree": 0}, "on_each_pair's_order": {"agree": 6, "disagree": 0}, "mean_difference": 0.01, "mean_absolute_difference_as_percent_of_the_mean_size": 4.3, "mean_absolute_difference_in_changes_between_members_as_percent_of_their_mean_size": 3.5}}}, {"quantity": "the N 1s shift of any N that is bonded to H, or else of the defect's own N, or else of the one whose bonds it changes most, or if our count of bonds finds none, of the one within 5.5 Å that has the largest initial-state shift, against its own site in the perfect crystal (or, if it's on none, the mean of the sites), in eV", "methods_and_checks": ["Each is a ΔSCF shift in VASP, with a whole core hole, on r²SCAN's structure in a cell of 156 sites, and is positive for a higher binding energy. A small v is a vacancy. This method missed its lab check: r²SCAN's shifts of hosts' atoms were a mean 56% off those measured for the same bonds at surfaces, at interfaces and in films, mostly too large at charged defects and too small at neutral ones, and its shifts of guests were 89% off. That of Si–H in silicon had the wrong sign, and no metal's line was checked."], "members": [{"member": "Be_Ga–P_N(+1)", "note": "The N is on or near a site of its own, 1.7 Å from the nearest part of the defect, and has 1 Be at 1.73 Å, 1 P at 1.89 Å and 2 Ga at 2.04 to 2.05 Å.", "r²SCAN": 1.04, "HSE06": 1.12, "PBEsol": 0.95}, {"member": "Ge_Ga–P_N(+1)", "note": "The N is on or near a site of its own, 1.9 Å from the nearest part of the defect, and has 1 Ge at 1.88 Å and 3 Ga at 1.96 to 2.00 Å.", "r²SCAN": 0.89, "HSE06": 0.92, "PBEsol": 0.85}], "agreement": {"margin": 0.1, "all methods": {"on_each_member's_sign": {"agree": 2, "disagree": 0}, "on_each_pair's_order": {"agree": 0, "disagree": 0, "too_close_to_tell": 1}}, "HSE06 against r²SCAN": {"on_each_member's_sign": {"agree": 2, "disagree": 0}, "on_each_pair's_order": {"agree": 1, "disagree": 0}, "mean_difference": 0.055, "mean_absolute_difference_as_percent_of_the_mean_size": 5.7, "mean_absolute_difference_in_changes_between_members_as_percent_of_their_mean_size": 33.3}, "PBEsol against r²SCAN": {"on_each_member's_sign": {"agree": 2, "disagree": 0}, "on_each_pair's_order": {"agree": 0, "disagree": 0, "too_close_to_tell": 1}, "mean_difference": -0.065, "mean_absolute_difference_as_percent_of_the_mean_size": 6.7, "mean_absolute_difference_in_changes_between_members_as_percent_of_their_mean_size": 33.3}}}]}